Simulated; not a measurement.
{"series": "Adsorption of the chlorosilanes on Si₀.₅Ge₀.₅(100), with OH on each dimer's Si and H on its Ge, on alternate sides of the row, beyond DFT", "what_changes": "the number of Cl", "about": "These values are gathered from the members' own records, and the series may have further members that aren't given here. A pair of members is compared in the methods that have both. The methods disagree on it if two put it in opposite orders, each by more than any stated margin, and it's otherwise too close to tell if one is within that margin. Signs are counted likewise. A percentage is null where the mean size is within the margin. Agreement between methods doesn't show that they're right.", "quantities": [{"quantity": "adsorption energy, in eV", "methods_and_checks": ["Plane-wave PAW DFT, with one adsorbate in a periodic slab's cell. A learned potential proposed the poses, r²SCAN+rVV10 relaxed the best, and the other functionals took its lowest structure, which they relaxed again on metals and left as it was elsewhere, so another form may be lower in them. Each value is for the lowest structure found in which the adsorbate stays whole, counted from the clean slab and the free adsorbate, and is negative for binding. A member that reacted in every start, or in effect in its lowest structure, is missing. Reactions weren't searched for and no barrier was calculated, so a member with no remark on a lower product may be only metastable too. Members can also differ in their cell, as each one's coverage shows, and unlike surfaces in their slab's thickness and in how fully they're ended. The methods beyond DFT are single points on r²SCAN+rVV10's structures. The RPA takes the whole slab and PBEsol's orbitals, and rSE adds renormalised single excitations. A CCSD(T)-corrected value is RPA+rSE's on the slab, or failing that r²SCAN+rVV10's, plus CCSD(T)'s difference from it on a capped cluster."], "members": [{"member": "SiH4", "note": "0.8 per nm²; no bond to the surface; in r²SCAN+rVV10 its class is unchecked against measurements; in RPA+rSE its class is unchecked against measurements", "RPA+rSE": -0.31, "RPA": -0.22, "r²SCAN+rVV10": -0.29, "rev-vdW-DF2": -0.27, "RPBE-D3": -0.24, "HSE06-D3": -0.37, "ωB97M-V": -0.35}, {"member": "SiCl4", "note": "0.8 per nm²; hydrogen-bonded; in r²SCAN+rVV10 its class is unchecked against measurements; in RPA+rSE its class is unchecked against measurements", "RPA+rSE": -0.36, "RPA": -0.28, "r²SCAN+rVV10": -0.36, "rev-vdW-DF2": -0.33, "RPBE-D3": -0.37, "HSE06-D3": -0.46, "ωB97M-V": -0.4}], "agreement": {"margin": 0.05, "all methods": {"on_each_member's_sign": {"agree": 2, "disagree": 0}, "on_each_pair's_order": {"agree": 0, "disagree": 0, "too_close_to_tell": 1}}, "RPA against RPA+rSE": {"on_each_member's_sign": {"agree": 2, "disagree": 0}, "on_each_pair's_order": {"agree": 0, "disagree": 0, "too_close_to_tell": 1}, "mean_difference": 0.085, "mean_absolute_difference_as_percent_of_the_mean_size": 25.4, "mean_absolute_difference_in_changes_between_members_as_percent_of_their_mean_size": null}, "r²SCAN+rVV10 against RPA+rSE": {"on_each_member's_sign": {"agree": 2, "disagree": 0}, "on_each_pair's_order": {"agree": 0, "disagree": 0, "too_close_to_tell": 1}, "mean_difference": 0.01, "mean_absolute_difference_as_percent_of_the_mean_size": 3.0, "mean_absolute_difference_in_changes_between_members_as_percent_of_their_mean_size": null}, "rev-vdW-DF2 against RPA+rSE": {"on_each_member's_sign": {"agree": 2, "disagree": 0}, "on_each_pair's_order": {"agree": 0, "disagree": 0, "too_close_to_tell": 1}, "mean_difference": 0.035, "mean_absolute_difference_as_percent_of_the_mean_size": 10.4, "mean_absolute_difference_in_changes_between_members_as_percent_of_their_mean_size": null}, "RPBE-D3 against RPA+rSE": {"on_each_member's_sign": {"agree": 2, "disagree": 0}, "on_each_pair's_order": {"agree": 0, "disagree": 0, "too_close_to_tell": 1}, "mean_difference": 0.03, "mean_absolute_difference_as_percent_of_the_mean_size": 11.9, "mean_absolute_difference_in_changes_between_members_as_percent_of_their_mean_size": null}, "HSE06-D3 against RPA+rSE": {"on_each_member's_sign": {"agree": 2, "disagree": 0}, "on_each_pair's_order": {"agree": 0, "disagree": 0, "too_close_to_tell": 1}, "mean_difference": -0.08, "mean_absolute_difference_as_percent_of_the_mean_size": 23.9, "mean_absolute_difference_in_changes_between_members_as_percent_of_their_mean_size": null}, "ωB97M-V against RPA+rSE": {"on_each_member's_sign": {"agree": 2, "disagree": 0}, "on_each_pair's_order": {"agree": 0, "disagree": 0, "too_close_to_tell": 1}, "mean_difference": -0.04, "mean_absolute_difference_as_percent_of_the_mean_size": 11.9, "mean_absolute_difference_in_changes_between_members_as_percent_of_their_mean_size": null}}}]}